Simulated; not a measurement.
{"material": "R-3m LiRhO₂(10-14) on Pca2₁ PtGeSe(010)", "family": "junctions of semiconductors and insulators", "design": {"substrate": "PtGeSe", "film": "LiRhO2", "fit": 1}, "method": "One abrupt interface between two stoichiometric slabs in vacuum, at 0 K, with the film strained to the substrate. Indices are on the axes of each space group's standard setting. Each crystal was relaxed beforehand in r²SCAN+rVV10 in VASP. The learned potential PET-MAD ranked its faces and endings, and with D3 chose the arrangement, and but for magnetic metals and some other magnets set the film's thinning and inner displacements and each slab's far face, which DFT holds as they are. r²SCAN+rVV10 in our DFT code (PAW, 480 eV, dipole correction) relaxed up to 6 Å on each side of the interface, and the same atoms of each slab alone, for up to three pairs of endings. The values are those of the pair with the highest work of separation less the cost of its two cuts, which is the potential's less what the bare slabs gain in DFT. Band edges are those of the unstrained bulk crystals in HSE06, plus any spin–orbit shift from r²SCAN in VASP, lined up by the atoms' potentials in each slab's middle, and followed to the interface along any field there.", "check_against_measurements": {"summary": "The valence offsets were compared with published measurements on 103 pairs, whatever face was measured, and the conduction offsets on 40, many of them derived from measured gaps. They were 0.91 and 0.93 eV off (root mean square). Half of the valence offsets were within 0.38 eV, but 19 missed by over 1 eV, and the worst by 3.9 eV. Sorted afterwards, those with a face that is said to be made neutral by a partly filled plane, or with a warning of a field, did no better than predicting no change, and those with a gap of over 6 eV were about 1.2 eV off. The work and the dipole are unchecked. About a fifth of the library was added after this comparison: most of its magnets, ordered alloys and semimetals, every crystal of over 24 atoms, and those with Pr, Nd or a noble gas.", "properties": {"valence offset": {"bar": "missed, with a mean error in a change of 0.92 eV, against a bar of 0.35 and 1.76 for predicting no change", "least_change_taken_as_resolved": "0.95 eV"}, "conduction offset": {"bar": "missed, with a mean error in a change of 0.70 eV, against a bar of 0.35 and 1.42 for predicting no change", "least_change_taken_as_resolved": "0.95 eV"}}}, "known_limit": "Our DFT code often warns that a k-mesh, which is shifted off Γ, lacks the crystal's symmetry. For 107 bulk crystals with that warning, the HSE06 gaps were within 0.1 eV of VASP's. Its effect on the slabs is untested.", "warnings": ["Nothing tests how far the two crystals would react in time, or whether this interface could be grown. Other faces, endings or oxygen contents can give very different values."], "caution": "Some of these results are doubtful; see the notes after them.", "substrate": {"formula": "PtGeSe", "space_group": "Pca2_1", "lattice_lengths_A": [6.037, 6.093, 6.01], "face": "(010)", "cells_in_the_ending": 1, "outer_planes_before_relaxing": "Se₂, Pt₂ at 0.8 Å, Ge₂ at 1.5 Å, Ge₂ at 3.0 Å", "on_the_relaxed_bare_face": "each element's outermost atom lies at a depth of 0.0 Å for Se, 0.9 Å for Pt and 1.4 Å for Ge", "hse06_gap_eV": 0.9, "r2scan_rvv10_gap_without_spin_orbit_coupling_eV": 0.67, "spin_orbit_coupling_included": true, "bare_ionisation_energy_eV": 5.89, "bare_electron_affinity_eV": 4.99}, "film": {"formula": "LiRhO2", "space_group": "R-3m", "lattice_lengths_A": [3.034, 3.034, 13.973], "face": "(10-14)", "cells_in_the_ending": 1, "outer_planes_before_relaxing": "LiRhO₂, LiRhO₂ at 2.1 Å", "on_the_relaxed_bare_face": "each element's outermost atom lies at a depth of 0.0 Å for Rh, 0.0 Å for O and 0.1 Å for Li", "note": "The lattice lengths are the unstrained crystal's, and the bare levels the strained film's.", "hse06_gap_eV": 3.38, "r2scan_rvv10_gap_without_spin_orbit_coupling_eV": 1.85, "spin_orbit_coupling_included": true, "bare_ionisation_energy_eV": 5.54, "bare_electron_affinity_eV": 2.16}, "fit": "2 cells of LiRhO₂(10-14) on 1 of PtGeSe(010), with [20-2-1] along [001], in 36.3 Å² and 120 atoms; the film is strained by +3.1% and −0.5% in the plane and −1.1% along its normal", "values": {"valence_offset_eV": -0.68, "conduction_offset_eV": 1.81, "work_of_separation_J_per_m2": 1.13, "shortest_distance_across_A": 2.34, "interface_dipole_eV": -1.02, "alignment": "straddling (type I), with the lower conduction edge in PtGeSe and the higher valence edge in PtGeSe"}, "standard_errors": {}, "definitions": {"valence_offset_eV": "The film's valence edge less the substrate's.", "conduction_offset_eV": "The film's conduction edge less the substrate's.", "work_of_separation_J_per_m2": "The energy to part the interface into two relaxed slabs, with the film still strained.", "shortest_distance_across_A": "The shortest distance between an atom of the substrate and one of the film.", "interface_dipole_eV": "How far joining raises the film's levels against the substrate's, from where a common vacuum level puts them."}, "search": ["the learned potential PET-MAD, with D3's dispersion, relaxed 32 placings, and has a work of separation of 1.34 J/m² for this one", "PtGeSe ends, before relaxing and in one cell of its face, in Se₂, Pt₂ at 0.8 Å, Ge₂ at 1.5 Å, Ge₂ at 3.0 Å", "LiRhO₂ ends, before relaxing and in one cell of its face, in LiRhO₂, LiRhO₂ at 2.1 Å"], "other_endings": [], "bonding": "shortest distance across 2.34 Å (Rh–Se, the film's atom first); contacts within 1.17 times their covalent radii and 0.7 Å of both atoms' shortest: Rh–Se 2.8 per nm² at 2.34 Å, Li–Se 2.8 per nm² at 2.70 Å, Rh–Pt 2.8 per nm² at 3.00 Å", "structure": {"cell_A": [[6.01, 0.0, 0.0], [0.0, 6.037, 0.0], [0.0, 0.0, 56.0]], "symbols": "Se Se Pt Pt Ge Ge Ge Ge Pt Pt Se Se Se Se Pt Pt Ge Ge Ge Ge Pt Pt Se Se Se Se Pt Pt Ge Ge Ge Ge Pt Pt Se Se Se Se Pt Pt Ge Ge Ge Ge Pt Pt Se Se O Li Rh O O Li Rh O O Li Rh O O Li Rh O O Li Rh O O Li Rh O O Li Rh O O Li Rh O O Li Rh O O Li Rh O O Li Rh O O Li Rh O O Li Rh O O Li Rh O O Li Rh O O Li Rh O O Li Rh O O Li Rh O", "substrate_atoms": 48, "positions_from_the_learned_potential_A": [[3.71, 5.34, 7.25], [0.71, 3.72, 7.25], [5.99, 6.03, 8.13], [2.98, 3.03, 8.13], [2.28, 0.7, 8.66], [5.29, 2.32, 8.66], [5.25, 5.31, 10.3], [2.25, 3.74, 10.31], [3.0, 6.0, 10.96], [6.0, 3.06, 10.96], [0.68, 0.71, 11.7], [3.69, 2.31, 11.71], [3.7, 5.33, 13.38], [0.69, 3.72, 13.38], [0.02, 0.05, 14.13], [3.03, 2.97, 14.13], [2.3, 0.72, 14.84], [5.3, 2.3, 14.84], [5.3, 5.32, 16.36], [2.3, 3.73, 16.36], [3.03, 5.98, 17.06], [0.02, 3.07, 17.06], [0.69, 0.7, 17.81], [3.7, 2.32, 17.81], [3.7, 5.33, 19.48], [0.69, 3.72, 19.48], [0.02, 0.05, 20.23], [3.03, 2.97, 20.23], [2.3, 0.72, 20.93], [5.3, 2.3, 20.93], [5.3, 5.32, 22.45], [2.3, 3.73, 22.45], [3.03, 5.98, 23.15], [0.02, 3.07, 23.15], [0.69, 0.7, 23.9], [3.7, 2.32, 23.9], [3.69, 5.33, 25.58], [0.69, 3.73, 25.58], [0.0, 0.03, 26.31], [3.01, 2.98, 26.33], [2.27, 0.71, 27.02], [5.28, 2.28, 26.94], [5.3, 5.31, 28.63], [2.28, 3.77, 28.61], [3.04, 5.99, 29.26], [0.03, 3.01, 29.14], [0.75, 0.68, 29.96], [3.75, 2.29, 29.86], [1.25, 1.08, 48.69], [5.82, 2.61, 48.7], [2.62, 2.59, 48.75], [4.05, 1.08, 48.71], [2.84, 2.59, 46.78], [1.2, 1.09, 46.7], [4.23, 1.08, 46.68], [5.63, 2.59, 46.64], [4.45, 1.08, 44.59], [2.89, 2.59, 44.54], [5.86, 2.59, 44.6], [1.27, 1.08, 44.59], [0.07, 2.59, 42.56], [4.48, 1.09, 42.54], [1.48, 1.08, 42.54], [2.89, 2.59, 42.51], [1.7, 1.08, 40.49], [0.1, 2.6, 40.46], [3.11, 2.59, 40.46], [4.51, 1.09, 40.43], [3.32, 2.59, 38.41], [1.73, 1.09, 38.38], [4.74, 1.08, 38.38], [0.13, 2.59, 38.35], [4.94, 1.08, 36.34], [3.33, 2.61, 36.3], [0.34, 2.6, 36.31], [1.73, 1.08, 36.36], [0.55, 2.59, 34.28], [4.89, 1.04, 34.25], [1.96, 1.08, 34.28], [3.34, 2.61, 34.29], [2.16, 1.1, 32.31], [0.23, 5.57, 32.28], [3.49, 5.61, 32.04], [4.85, 1.06, 32.31], [1.25, 4.1, 48.69], [5.82, 5.63, 48.7], [2.62, 5.61, 48.75], [4.05, 4.09, 48.71], [2.84, 5.61, 46.78], [1.2, 4.11, 46.7], [4.23, 4.1, 46.68], [5.63, 5.61, 46.64], [4.45, 4.1, 44.59], [2.89, 5.61, 44.54], [5.86, 5.61, 44.6], [1.27, 4.1, 44.59], [0.07, 5.61, 42.56], [4.48, 4.1, 42.54], [1.48, 4.1, 42.54], [2.89, 5.61, 42.51], [1.7, 4.1, 40.49], [0.1, 5.61, 40.46], [3.11, 5.61, 40.46], [4.51, 4.1, 40.43], [3.32, 5.61, 38.41], [1.73, 4.1, 38.38], [4.74, 4.1, 38.38], [0.13, 5.61, 38.35], [4.94, 4.1, 36.34], [3.31, 5.61, 36.31], [0.34, 5.61, 36.31], [1.74, 4.1, 36.32], [0.54, 5.62, 34.28], [4.85, 4.13, 34.21], [1.94, 4.11, 34.24], [3.34, 5.6, 34.26], [2.1, 4.08, 32.22], [0.31, 2.6, 32.26], [3.53, 2.59, 32.17], [4.89, 4.11, 32.18]], "relaxed_positions_A": [[3.71, 5.34, 7.25], [0.71, 3.72, 7.25], [5.99, 6.03, 8.13], [2.98, 3.03, 8.13], [2.28, 0.7, 8.66], [5.29, 2.32, 8.66], [5.25, 5.31, 10.3], [2.25, 3.74, 10.31], [3.0, 6.0, 10.96], [6.0, 3.06, 10.96], [0.68, 0.71, 11.7], [3.69, 2.31, 11.71], [3.7, 5.33, 13.38], [0.69, 3.72, 13.38], [0.02, 0.05, 14.13], [3.03, 2.97, 14.13], [2.3, 0.72, 14.84], [5.3, 2.3, 14.84], [5.3, 5.32, 16.36], [2.3, 3.73, 16.36], [3.03, 5.98, 17.06], [0.02, 3.07, 17.06], [0.69, 0.7, 17.81], [3.7, 2.32, 17.81], [3.7, 5.33, 19.48], [0.69, 3.72, 19.48], [0.02, 0.05, 20.23], [3.03, 2.97, 20.23], [2.3, 0.72, 20.93], [5.3, 2.3, 20.93], [5.3, 5.32, 22.45], [2.3, 3.73, 22.45], [3.03, 5.98, 23.15], [0.02, 3.07, 23.15], [0.69, 0.7, 23.9], [3.7, 2.32, 23.9], [3.67, 5.34, 25.58], [0.68, 3.73, 25.58], [-0.01, 0.04, 26.32], [3.0, 2.99, 26.34], [2.24, 0.73, 27.02], [5.25, 2.28, 26.94], [5.29, 5.33, 28.61], [2.28, 3.78, 28.59], [3.03, 6.01, 29.25], [0.03, 3.03, 29.14], [0.77, 0.71, 29.95], [3.77, 2.31, 29.88], [1.27, 1.03, 48.78], [5.84, 2.56, 48.79], [2.63, 2.54, 48.84], [4.07, 1.03, 48.8], [2.85, 2.54, 46.87], [1.21, 1.05, 46.79], [4.24, 1.04, 46.77], [5.64, 2.55, 46.72], [4.47, 1.04, 44.68], [2.91, 2.55, 44.63], [5.88, 2.55, 44.69], [1.28, 1.04, 44.68], [0.08, 2.55, 42.65], [4.5, 1.04, 42.62], [1.49, 1.04, 42.62], [2.9, 2.55, 42.59], [1.71, 1.04, 40.57], [0.12, 2.55, 40.55], [3.12, 2.55, 40.55], [4.53, 1.04, 40.52], [3.34, 2.55, 38.5], [1.75, 1.04, 38.47], [4.75, 1.04, 38.47], [0.15, 2.55, 38.44], [4.97, 1.04, 36.42], [3.37, 2.56, 36.39], [0.37, 2.55, 36.4], [1.77, 1.04, 36.4], [0.63, 2.54, 34.37], [4.97, 1.06, 34.34], [2.02, 1.04, 34.33], [3.42, 2.57, 34.32], [2.26, 1.06, 32.36], [0.4, 5.52, 32.33], [3.64, 5.55, 32.15], [4.95, 1.01, 32.38], [1.27, 4.05, 48.78], [5.84, 5.58, 48.79], [2.63, 5.56, 48.84], [4.07, 4.05, 48.8], [2.85, 5.56, 46.87], [1.21, 4.06, 46.79], [4.24, 4.06, 46.77], [5.64, 5.56, 46.72], [4.47, 4.06, 44.68], [2.91, 5.57, 44.63], [5.88, 5.57, 44.69], [1.28, 4.06, 44.68], [0.08, 5.57, 42.65], [4.5, 4.06, 42.62], [1.49, 4.06, 42.62], [2.9, 5.57, 42.59], [1.71, 4.06, 40.57], [0.12, 5.57, 40.55], [3.12, 5.57, 40.55], [4.53, 4.06, 40.52], [3.34, 5.57, 38.5], [1.75, 4.06, 38.47], [4.75, 4.06, 38.47], [0.15, 5.57, 38.44], [4.97, 4.06, 36.42], [3.31, 5.56, 36.46], [0.37, 5.57, 36.39], [1.77, 4.06, 36.38], [0.61, 5.57, 34.35], [4.95, 4.04, 34.32], [2.0, 4.06, 34.3], [3.36, 5.55, 34.19], [2.18, 4.02, 32.28], [0.44, 2.57, 32.33], [3.64, 2.54, 32.21], [5.0, 4.08, 32.25]], "largest_force_eV_per_A": 0.055}, "notes_on_the_results": {"warnings": ["The joined cell has next to no gap in r²SCAN, so the offsets depend on how the states there are filled."]}, "run_times": ["structure search with the learned potential PET-MAD and D3 (120 atoms): 237 s on 16 vCPUs (AMD EPYC).", "r²SCAN+rVV10 potentials and edges of a bulk crystal in our DFT code, 2 runs (4 to 12 atoms): 7 to 9 s each on 16 vCPUs (AMD EPYC).", "HSE06 band edges of a bulk crystal in our DFT code, 2 runs (4 to 12 atoms): 5 to 22 s each on 16 vCPUs (AMD EPYC).", "r²SCAN+rVV10 relaxation of a slab in our DFT code, 3 runs (48 to 120 atoms): 50 to 1,365 s each on 16 vCPUs (AMD EPYC).", "r²SCAN+rVV10 single point of a slab in our DFT code, 3 runs (48 to 120 atoms): 41 to 606 s each on 16 vCPUs (AMD EPYC, Intel Xeon)."]}